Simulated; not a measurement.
{"series": "Ordered monolayers: R–OH → RO* + H*; bare RuO₂(110); 2.55 molecules per nm²", "what_changes": "the tail", "about": "These values are gathered from the members' own records, and the series may have further members that aren't given here. A pair of members is compared in the methods that have both. The methods disagree on it if two put it in opposite orders, each by more than any stated margin, and it's otherwise too close to tell if one is within that margin. Signs are counted likewise. A percentage is null where the mean size is within the margin. Agreement between methods doesn't show that they're right.", "quantities": [{"quantity": "the energy of the equation, per molecule, in eV", "methods_and_checks": ["Plane-wave PAW DFT in VASP 6.6.1, at 0 K with no vibrations. rev-vdW-DF2 relaxed the structures, and r²SCAN+rVV10, optB88-vdW and BEEF-vdW are single points on those. These calculations missed our marks against measured monolayers, as their changes of work function are off by 69 to 87%, mostly too negative, and their energies are unchecked. A second, harder search of 55 random layers found a packing over 0.1 eV lower for 3 of them, by up to 0.3 eV (16%). It moved their changes of work function, which depend strongly on the packing, by about 0.14 eV (12%) on average, and by up to 1.6 eV."], "members": [{"member": "R = butyl", "note": "A run with spin in rev-vdW-DF2, on the relaxations' k-points, kept 1.2 μB a cell, which the values leave out.", "rev-vdW-DF2": -2.21, "r²SCAN+rVV10": -2.38, "optB88-vdW": -2.4, "BEEF-vdW": -1.62}, {"member": "R = phenyl", "note": "A run with spin in rev-vdW-DF2, on the relaxations' k-points, kept 1.2 μB a cell, which the values leave out.", "rev-vdW-DF2": -2.44, "r²SCAN+rVV10": -2.63, "optB88-vdW": -2.63, "BEEF-vdW": -1.76}, {"member": "R = octyl", "note": "A run with spin in rev-vdW-DF2, on the relaxations' k-points, kept 1.2 μB a cell, which the values leave out.", "rev-vdW-DF2": -2.44, "r²SCAN+rVV10": -2.64, "optB88-vdW": -2.76, "BEEF-vdW": -1.88}, {"member": "R = 1H,1H,2H,2H-perfluorodecyl", "note": "A run with spin in rev-vdW-DF2, on the relaxations' k-points, kept 1.2 μB a cell, which the values leave out.", "rev-vdW-DF2": -2.38, "r²SCAN+rVV10": -2.72, "optB88-vdW": -2.87, "BEEF-vdW": -2.12}, {"member": "R = dodecyl", "note": "A run with spin in rev-vdW-DF2, on the relaxations' k-points, kept 1.3 μB a cell, which the values leave out.", "rev-vdW-DF2": -2.76, "r²SCAN+rVV10": -2.94, "optB88-vdW": -3.23, "BEEF-vdW": -2.08}, {"member": "R = octadecyl", "note": "A run with spin in rev-vdW-DF2, on the relaxations' k-points, kept 1.2 μB a cell, which the values leave out.", "rev-vdW-DF2": -3.33, "r²SCAN+rVV10": -3.55, "optB88-vdW": -4.01, "BEEF-vdW": -2.53}], "agreement": {"margin": 0.1, "all methods": {"on_each_member's_sign": {"agree": 6, "disagree": 0}, "on_each_pair's_order": {"agree": 11, "disagree": 0, "too_close_to_tell": 4}}, "r²SCAN+rVV10 against rev-vdW-DF2": {"on_each_member's_sign": {"agree": 6, "disagree": 0}, "on_each_pair's_order": {"agree": 12, "disagree": 0, "too_close_to_tell": 3}, "mean_difference": -0.217, "mean_absolute_difference_as_percent_of_the_mean_size": 8.4, "mean_absolute_difference_in_changes_between_members_as_percent_of_their_mean_size": 14.5}, "optB88-vdW against rev-vdW-DF2": {"on_each_member's_sign": {"agree": 6, "disagree": 0}, "on_each_pair's_order": {"agree": 12, "disagree": 0, "too_close_to_tell": 3}, "mean_difference": -0.39, "mean_absolute_difference_as_percent_of_the_mean_size": 15.0, "mean_absolute_difference_in_changes_between_members_as_percent_of_their_mean_size": 51.9}, "BEEF-vdW against rev-vdW-DF2": {"on_each_member's_sign": {"agree": 6, "disagree": 0}, "on_each_pair's_order": {"agree": 11, "disagree": 0, "too_close_to_tell": 4}, "mean_difference": 0.595, "mean_absolute_difference_as_percent_of_the_mean_size": 22.9, "mean_absolute_difference_in_changes_between_members_as_percent_of_their_mean_size": 46.7}}}, {"quantity": "the change of work function, in eV", "methods_and_checks": ["Plane-wave PAW DFT in VASP 6.6.1, at 0 K with no vibrations. rev-vdW-DF2 relaxed the structures, and r²SCAN+rVV10, optB88-vdW and BEEF-vdW are single points on those. These calculations missed our marks against measured monolayers, as their changes of work function are off by 69 to 87%, mostly too negative, and their energies are unchecked. A second, harder search of 55 random layers found a packing over 0.1 eV lower for 3 of them, by up to 0.3 eV (16%). It moved their changes of work function, which depend strongly on the packing, by about 0.14 eV (12%) on average, and by up to 1.6 eV."], "members": [{"member": "R = butyl", "note": "A run with spin in rev-vdW-DF2, on the relaxations' k-points, kept 1.2 μB a cell, which the values leave out.", "rev-vdW-DF2": -0.97, "r²SCAN+rVV10": -0.88, "optB88-vdW": -0.94, "BEEF-vdW": -0.86}, {"member": "R = phenyl", "note": "A run with spin in rev-vdW-DF2, on the relaxations' k-points, kept 1.2 μB a cell, which the values leave out.", "rev-vdW-DF2": -0.79, "r²SCAN+rVV10": -0.68, "optB88-vdW": -0.79, "BEEF-vdW": -0.71}, {"member": "R = octyl", "note": "A run with spin in rev-vdW-DF2, on the relaxations' k-points, kept 1.2 μB a cell, which the values leave out.", "rev-vdW-DF2": -0.93, "r²SCAN+rVV10": -0.85, "optB88-vdW": -0.91, "BEEF-vdW": -0.83}, {"member": "R = 1H,1H,2H,2H-perfluorodecyl", "note": "A run with spin in rev-vdW-DF2, on the relaxations' k-points, kept 1.2 μB a cell, which the values leave out.", "rev-vdW-DF2": -0.22, "r²SCAN+rVV10": -0.11, "optB88-vdW": -0.19, "BEEF-vdW": -0.11}, {"member": "R = dodecyl", "note": "A run with spin in rev-vdW-DF2, on the relaxations' k-points, kept 1.3 μB a cell, which the values leave out.", "rev-vdW-DF2": -0.85, "r²SCAN+rVV10": -0.75, "optB88-vdW": -0.82, "BEEF-vdW": -0.74}, {"member": "R = octadecyl", "note": "A run with spin in rev-vdW-DF2, on the relaxations' k-points, kept 1.2 μB a cell, which the values leave out.", "rev-vdW-DF2": -0.94, "r²SCAN+rVV10": -0.85, "optB88-vdW": -0.93, "BEEF-vdW": -0.84}], "agreement": {"margin": 0.3, "all methods": {"on_each_member's_sign": {"agree": 5, "disagree": 0, "too_close_to_tell": 1}, "on_each_pair's_order": {"agree": 5, "disagree": 0, "too_close_to_tell": 10}}, "r²SCAN+rVV10 against rev-vdW-DF2": {"on_each_member's_sign": {"agree": 5, "disagree": 0, "too_close_to_tell": 1}, "on_each_pair's_order": {"agree": 5, "disagree": 0, "too_close_to_tell": 10}, "mean_difference": 0.0967, "mean_absolute_difference_as_percent_of_the_mean_size": 12.3, "mean_absolute_difference_in_changes_between_members_as_percent_of_their_mean_size": null}, "optB88-vdW against rev-vdW-DF2": {"on_each_member's_sign": {"agree": 5, "disagree": 0, "too_close_to_tell": 1}, "on_each_pair's_order": {"agree": 5, "disagree": 0, "too_close_to_tell": 10}, "mean_difference": 0.02, "mean_absolute_difference_as_percent_of_the_mean_size": 2.6, "mean_absolute_difference_in_changes_between_members_as_percent_of_their_mean_size": null}, "BEEF-vdW against rev-vdW-DF2": {"on_each_member's_sign": {"agree": 5, "disagree": 0, "too_close_to_tell": 1}, "on_each_pair's_order": {"agree": 5, "disagree": 0, "too_close_to_tell": 10}, "mean_difference": 0.102, "mean_absolute_difference_as_percent_of_the_mean_size": 13.0, "mean_absolute_difference_in_changes_between_members_as_percent_of_their_mean_size": null}}}]}